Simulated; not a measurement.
{"property": "segregation of a dopant, solute or vacancy to a planar fault", "host": "Ru", "host_structure": "hcp", "fault": "coherent twin boundary on (1 0 -1 2)", "guest": "Cd on a site of Ru", "series": ["Guests on sites of Ru at the coherent twin boundary on (1 0 -1 2) in hcp Ru"], "definition": "A segregation energy is that of the cell with the guest at a site, less that with it at the reference, 8.2 Å from the fault's middle. A negative one means that the fault binds the guest. The crystal is mirrored across the boundary.", "method": "r²SCAN, with plane waves and PAW, in a fixed periodic cell of 264 sites, in which the faults lie 17 Å apart and the guest 10.3 Å from its images. The learned potential PET-MAD, which knows no charge, relaxed 15 starts, with the guest or its neighbours pushed off each site. r²SCAN relaxed every atom, from each ideal site, keeping each start's symmetry. The plane waves faded out smoothly about a cutoff of 450 eV, with Gaussian smearing of 0.2 eV, and energies are taken to zero width. It was relaxed on 3×3×1 k-points, and its energy is on 6×6×2. The DFT code's search for lower electronic states ran on each final structure, on the coarser mesh, and included magnetic ones. PBEsol and RPBE repeated the main sites as single points on r²SCAN's structures, at 360 and 360 eV. The structures were scaled by 0.996 for PBEsol and 1.011 for RPBE, which brings the pure host to that functional's own volume. There is no spin–orbit coupling, and no vibration or temperature. Neighbours are listed out to 3.22 Å, or to 1.22 times the nearest one's distance if that is more.", "known_errors": "These segregation energies haven't been checked against measurements. Wider or longer cells, or denser k-meshes, moved the energies of ten substitutional solutes in nonmagnetic elemental metals by 0.005 eV (5%) on average, and at most by 0.02. Larger cells weren't tried in compounds. A search with three times the starts and no symmetry changed one of 13 cases drawn at random, none of them an interstitial, by over 0.01 eV. That was Ni in TiN, by 0.06, which can leave its site in several directions. A metal's expansion is an estimate, corrected by the finer mesh's stress and a guessed stiffness, and can differ by 0.05 Å from its relaxed structure's.", "doubts": ["Some of these results are doubtful; see the notes after them."], "segregation_energy_on_the_tighter_site_in_the_fault's_middle_plane_eV": {"r2SCAN": 0.141, "PBEsol": 0.118, "RPBE": 0.151}, "agreement": "The methods agree on the sign. They span 0.033, or 24% of their mean size.", "lowest_site_near_the_fault": {"height_ang": 0.0, "segregation_energy_eV": {"r2SCAN": -0.645, "PBEsol": -0.635, "RPBE": -0.639}}, "sites": [{"height_ang": 0.0, "segregation_energy_eV": {"r2SCAN": 0.141, "PBEsol": 0.118, "RPBE": 0.151}, "r2SCAN": {"without_the_guest": {"neighbours_ang": "4 Ru at 2.530, 1 Ru at 2.589, 4 Ru at 2.641, 2 Ru at 2.704", "bader_charge_e": -0.01}, "neighbours_ang": "4 Ru at 2.607, 4 Ru at 2.679, 1 Ru at 2.730, 2 Ru at 2.782", "move_off_the_site_ang": 0.04, "bader_charge_e": 0.2, "segregation_on_the_coarser_mesh_eV": 0.129}}, {"height_ang": 0.0, "segregation_energy_eV": {"r2SCAN": -0.645, "PBEsol": -0.635, "RPBE": -0.639}, "r2SCAN": {"without_the_guest": {"neighbours_ang": "1 Ru at 2.589, 4 Ru at 2.669, 2 Ru at 2.704, 4 Ru at 2.928, 2 Ru at 2.934", "bader_charge_e": 0.01}, "neighbours_ang": "1 Ru at 2.646, 2 Ru at 2.757, 4 Ru at 2.789, 4 Ru at 2.971, 2 Ru at 2.992", "move_off_the_site_ang": 0.01, "bader_charge_e": 0.3, "segregation_on_the_coarser_mesh_eV": -0.644}}, {"height_ang": -1.31, "segregation_energy_eV": {"r2SCAN": -0.324}, "r2SCAN": {"without_the_guest": {"neighbours_ang": "1 Ru at 2.619, 2 Ru at 2.641, 2 Ru at 2.647, 2 Ru at 2.669, 2 Ru at 2.704, 2 Ru at 2.715, 1 Ru at 2.802", "bader_charge_e": -0.01}, "neighbours_ang": "2 Ru at 2.681, 2 Ru at 2.721, 1 Ru at 2.739, 2 Ru at 2.773, 2 Ru at 2.785, 2 Ru at 2.795, 1 Ru at 2.925", "move_off_the_site_ang": 0.08, "bader_charge_e": 0.26, "segregation_on_the_coarser_mesh_eV": -0.332}}, {"height_ang": -7.66, "segregation_energy_eV": {"r2SCAN": 0.036}, "r2SCAN": {"without_the_guest": {"neighbours_ang": "3 Ru at 2.635, 2 Ru at 2.644, 1 Ru at 2.652, 4 Ru at 2.704, 2 Ru at 2.709", "bader_charge_e": 0.0}, "neighbours_ang": "3 Ru at 2.713, 2 Ru at 2.723, 1 Ru at 2.732, 6 Ru at 2.763", "move_off_the_site_ang": 0.0, "bader_charge_e": 0.26, "segregation_on_the_coarser_mesh_eV": 0.031}}, {"height_ang": -8.18, "role": "the reference", "stands_at_eV": 0.0, "r2SCAN": {"without_the_guest": {"neighbours_ang": "4 Ru at 2.637, 2 Ru at 2.654, 2 Ru at 2.697, 2 Ru at 2.704, 2 Ru at 2.709", "bader_charge_e": 0.0}, "neighbours_ang": "2 Ru at 2.716, 4 Ru at 2.724, 2 Ru at 2.757, 4 Ru at 2.764", "move_off_the_site_ang": 0.0, "bader_charge_e": 0.26}}], "relaxation_volume_at_the_reference_from_the_cell's_pressure_r2SCAN_ang3": 4.8, "clean_fault_r2SCAN": {"energy_mJ_per_m2": 981, "expansion_along_the_normal_ang": 0.09, "volume_for_each_site_ang3": 13.57}, "perfect_crystal_r2SCAN": {"space_group": "P6_3/mmc (194)", "unstrained_cell_to_which_the_indices_refer": {"a_ang": 2.704, "b_ang": 2.704, "c_ang": 4.263, "alpha": 90.0, "beta": 90.0, "gamma": 120.0}, "bulk_modulus_at_fixed_shape_and_sites_GPa": 338}, "structures_r2SCAN": {"about": "The atoms are those nearest the guest, in Å from it, with z along the fault's normal.", "cell_ang": [[8.113, -6.333, 0.0], [8.113, 6.333, 0.0], [0.0, 0.0, 34.85]], "at_a_height_of_0.0_ang": ["Cd 0.000 0.000 0.000", "Ru -1.390 -0.941 -1.995", "Ru -1.390 -0.941 1.995", "Ru 1.390 -0.941 -1.995", "Ru 1.390 -0.941 1.995", "Ru -1.389 1.856 -1.342", "Ru -1.389 1.856 1.342", "Ru 1.389 1.856 -1.342", "Ru 1.389 1.856 1.342", "Ru 0.000 -2.730 0.000", "Ru 2.782 -0.035 0.000", "Ru -2.782 -0.035 0.000", "Ru 0.000 0.822 -3.430", "Ru 0.000 0.822 3.430", "Ru 0.000 3.713 0.000", "Ru 2.676 -2.622 0.000", "Ru -2.676 -2.622 0.000", "Ru 0.000 -2.909 -2.903", "Ru 0.000 -2.909 2.903", "Ru -2.701 0.837 -3.458", "Ru -2.701 0.837 3.458", "Ru 2.701 0.837 -3.458", "Ru 2.701 0.837 3.458", "Ru 0.000 3.414 -2.927", "Ru 0.000 3.414 2.927", "Ru -2.717 3.715 0.000", "Ru 2.717 3.715 0.000", "Ru 4.063 -0.925 -1.968", "Ru 4.063 -0.925 1.968", "Ru -4.063 -0.925 -1.968"], "at_the_reference": ["Cd 0.000 0.000 0.000", "Ru 0.000 -0.303 -2.699", "Ru 0.000 2.659 0.553", "Ru -1.378 0.896 2.171", "Ru 1.378 0.896 2.171", "Ru 1.378 -2.074 -1.109", "Ru -1.378 -2.074 -1.109", "Ru 1.378 -1.776 1.596", "Ru -1.378 -1.776 1.596", "Ru 2.763 0.002 0.002", "Ru -2.763 0.002 0.002", "Ru -1.381 1.766 -1.619", "Ru 1.381 1.766 -1.619", "Ru 0.000 -0.863 3.650", "Ru -2.696 2.584 0.524", "Ru 2.696 2.584 0.524", "Ru 2.700 -0.282 -2.623", "Ru -2.700 -0.282 -2.623", "Ru 0.000 -3.743 0.519", "Ru 0.000 2.872 3.159", "Ru 0.000 -2.871 -3.166", "Ru 2.706 -0.864 3.665", "Ru -2.706 -0.864 3.665", "Ru -1.352 4.325 -1.062", "Ru 1.352 4.325 -1.062", "Ru 2.707 -3.753 0.520", "Ru -2.707 -3.753 0.520", "Ru -4.061 0.862 2.114", "Ru 4.061 0.862 2.114", "Ru 4.060 -2.023 -1.072"]}, "notes_on_the_results": {"doubts": ["The two farthest sites differ by 0.036 eV, or 6% of the largest energy near the fault, so the reference is that uncertain."]}, "run_times": ["r²SCAN relaxation of the perfect crystal, in the DFT code (2 atoms): 19 s on 8 vCPUs (AMD EPYC).", "a search of a boundary's structures on the learned potential PET-MAD (44 atoms): 78 s on 16 vCPUs (AMD EPYC).", "r²SCAN relaxation of a fault, with single points of it and of the perfect crystal, in the DFT code (44 atoms): 1,285 s on 16 vCPUs (AMD EPYC).", "a search of a guest's sites and forms on the learned potential PET-MAD (264 atoms): 124 s on 16 vCPUs (AMD EPYC).", "r²SCAN runs of the wide cell without a guest, in the DFT code, 2 runs (264 atoms): 492 to 813 s each on 16 vCPUs (AMD EPYC, Intel Xeon).", "r²SCAN relaxation and single point of a guest at one site, in the DFT code, 5 runs (264 atoms): 172 to 189 s each on one H200.", "PBEsol search for the perfect crystal's volume, in the DFT code (2 atoms): 7 s on 8 vCPUs (AMD EPYC).", "PBEsol single points on r²SCAN's structures, in the DFT code, 3 runs (264 atoms): 1,946 to 2,135 s each on 32 vCPUs (AMD EPYC).", "RPBE search for the perfect crystal's volume, in the DFT code (2 atoms): 9 s on 8 vCPUs (AMD EPYC).", "RPBE single points on r²SCAN's structures, in the DFT code, 3 runs (264 atoms): 2,169 to 2,500 s each on 32 vCPUs (AMD EPYC)."]}